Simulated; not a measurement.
{"material": "P4₂/mnm ZnF₂(100) on F-43m BP(110)", "family": "junctions of semiconductors and insulators", "design": {"substrate": "BP", "film": "ZnF2", "fit": 1}, "method": "One abrupt interface between two stoichiometric slabs in vacuum, at 0 K, with the film strained to the substrate. Indices are on the axes of each space group's standard setting. Each crystal was relaxed beforehand in r²SCAN+rVV10 in VASP. The learned potential PET-MAD ranked its faces and endings, and with D3 chose the arrangement, and but for magnetic metals and some other magnets set the film's thinning and inner displacements and each slab's far face, which DFT holds as they are. r²SCAN+rVV10 in our DFT code (PAW, 480 eV, dipole correction) relaxed up to 6 Å on each side of the interface, and the same atoms of each slab alone, for up to three pairs of endings. The values are those of the pair with the highest work of separation less the cost of its two cuts, which is the potential's less what the bare slabs gain in DFT. Band edges are those of the unstrained bulk crystals in HSE06, plus any spin–orbit shift from r²SCAN in VASP, lined up by the atoms' potentials in each slab's middle, and followed to the interface along any field there.", "check_against_measurements": {"summary": "The valence offsets were compared with published measurements on 103 pairs, whatever face was measured, and the conduction offsets on 40, many of them derived from measured gaps. They were 0.91 and 0.93 eV off (root mean square). Half of the valence offsets were within 0.38 eV, but 19 missed by over 1 eV, and the worst by 3.9 eV. Sorted afterwards, those with a face that is said to be made neutral by a partly filled plane, or with a warning of a field, did no better than predicting no change, and those with a gap of over 6 eV were about 1.2 eV off. The work and the dipole are unchecked. About a fifth of the library was added after this comparison: most of its magnets, ordered alloys and semimetals, every crystal of over 24 atoms, and those with Pr, Nd or a noble gas.", "properties": {"valence offset": {"bar": "missed, with a mean error in a change of 0.92 eV, against a bar of 0.35 and 1.76 for predicting no change", "least_change_taken_as_resolved": "0.95 eV"}, "conduction offset": {"bar": "missed, with a mean error in a change of 0.70 eV, against a bar of 0.35 and 1.42 for predicting no change", "least_change_taken_as_resolved": "0.95 eV"}}}, "known_limit": "Our DFT code often warns that a k-mesh, which is shifted off Γ, lacks the crystal's symmetry. For 107 bulk crystals with that warning, the HSE06 gaps were within 0.1 eV of VASP's. Its effect on the slabs is untested.", "warnings": ["Nothing tests how far the two crystals would react in time, or whether this interface could be grown. Other faces, endings or oxygen contents can give very different values."], "substrate": {"formula": "BP", "space_group": "F-43m", "lattice_lengths_A": [4.527, 4.527, 4.527], "face": "(110)", "cells_in_the_ending": 1, "outer_planes_before_relaxing": "BP, BP at 1.6 Å", "on_the_relaxed_bare_face": "each element's outermost atom lies at a depth of 0.0 Å for P and 0.5 Å for B", "hse06_gap_eV": 1.95, "r2scan_rvv10_gap_without_spin_orbit_coupling_eV": 1.38, "spin_orbit_coupling_included": false, "bare_ionisation_energy_eV": 6.09, "bare_electron_affinity_eV": 4.14}, "film": {"formula": "ZnF2", "space_group": "P4_2/mnm", "lattice_lengths_A": [4.683, 4.683, 3.132], "face": "(100)", "cells_in_the_ending": 1, "outer_planes_before_relaxing": "F, Zn at 0.9 Å, F at 1.8 Å, F at 2.3 Å", "on_the_relaxed_bare_face": "each element's outermost atom lies at a depth of 0.0 Å for F and 0.9 Å for Zn", "note": "The lattice lengths are the unstrained crystal's, and the bare levels the strained film's.", "hse06_gap_eV": 6.15, "r2scan_rvv10_gap_without_spin_orbit_coupling_eV": 4.2, "spin_orbit_coupling_included": true, "bare_ionisation_energy_eV": 10.24, "bare_electron_affinity_eV": 4.08}, "fit": "1 cell of ZnF₂(100) on 1 of BP(110), with [001] along [1-10], in 14.5 Å² and 52 atoms; the film is strained by +2.2% and −3.3% in the plane and +0.9% along its normal", "values": {"valence_offset_eV": -4.47, "conduction_offset_eV": -0.27, "work_of_separation_J_per_m2": 2.52, "shortest_distance_across_A": 1.47, "interface_dipole_eV": -0.33, "alignment": "staggered (type II), with the lower conduction edge in ZnF₂ and the higher valence edge in BP"}, "standard_errors": {}, "definitions": {"valence_offset_eV": "The film's valence edge less the substrate's.", "conduction_offset_eV": "The film's conduction edge less the substrate's.", "work_of_separation_J_per_m2": "The energy to part the interface into two relaxed slabs, with the film still strained.", "shortest_distance_across_A": "The shortest distance between an atom of the substrate and one of the film.", "interface_dipole_eV": "How far joining raises the film's levels against the substrate's, from where a common vacuum level puts them."}, "search": ["the learned potential PET-MAD, with D3's dispersion, relaxed 32 placings, and has a work of separation of 2.59 J/m² for this one", "BP ends, before relaxing and in one cell of its face, in BP, BP at 1.6 Å", "ZnF₂ ends, before relaxing and in one cell of its face, in F, Zn at 0.9 Å, F at 1.8 Å, F at 2.3 Å"], "other_endings": [], "bonding": "shortest distance across 1.47 Å (F–B, the film's atom first); contacts within 1.17 times their covalent radii and 0.7 Å of both atoms' shortest: F–B 6.9 per nm² at 1.47 Å, Zn–P 6.9 per nm² at 2.29 Å", "structure": {"cell_A": [[3.201, 0.0, 0.0], [0.0, 4.527, 0.0], [0.0, 0.0, 53.76]], "symbols": "B P B P B P B P B P B P B P B P B P B P B P B P B P B P F Zn F F Zn F F Zn F F Zn F F Zn F F Zn F F Zn F F Zn F", "substrate_atoms": 28, "positions_from_the_learned_potential_A": [[1.6, 2.03, 7.11], [0.0, 1.09, 6.64], [0.0, 0.0, 8.36], [1.6, 3.43, 8.38], [1.6, 2.26, 9.99], [0.0, 1.13, 9.98], [0.0, 0.0, 11.58], [1.6, 3.4, 11.58], [1.6, 2.26, 13.18], [0.0, 1.13, 13.18], [0.0, 0.0, 14.78], [1.6, 3.4, 14.78], [1.6, 2.26, 16.38], [0.0, 1.13, 16.38], [0.0, 0.0, 17.99], [1.6, 3.4, 17.99], [1.6, 2.26, 19.59], [0.0, 1.13, 19.59], [0.0, 0.0, 21.19], [1.6, 3.4, 21.19], [1.6, 2.26, 22.79], [3.2, 1.13, 22.78], [3.2, 4.53, 24.38], [1.6, 3.4, 24.39], [1.6, 2.26, 25.99], [3.2, 1.14, 25.97], [3.2, 4.51, 27.56], [1.6, 3.39, 27.59], [1.6, 3.96, 47.12], [0.0, 0.01, 46.18], [1.6, 1.07, 45.3], [3.2, 3.29, 44.64], [1.6, 2.33, 43.77], [3.2, 1.41, 42.87], [1.6, 3.68, 42.31], [3.2, 0.06, 41.41], [1.6, 0.92, 40.46], [3.2, 3.19, 39.99], [1.6, 2.32, 39.04], [3.2, 1.45, 38.1], [1.6, 3.71, 37.63], [3.2, 0.06, 36.68], [1.6, 0.92, 35.73], [3.2, 3.19, 35.26], [1.6, 2.32, 34.32], [3.2, 1.48, 33.32], [1.6, 3.71, 32.87], [0.0, 0.05, 31.97], [1.6, 0.87, 30.92], [3.2, 3.06, 30.62], [1.6, 2.34, 29.62], [0.0, 0.81, 28.76]], "relaxed_positions_A": [[1.6, 2.03, 7.11], [0.0, 1.09, 6.64], [0.0, 0.0, 8.36], [1.6, 3.43, 8.38], [1.6, 2.26, 9.99], [0.0, 1.13, 9.98], [0.0, 0.0, 11.58], [1.6, 3.4, 11.58], [1.6, 2.26, 13.18], [0.0, 1.13, 13.18], [0.0, 0.0, 14.78], [1.6, 3.4, 14.78], [1.6, 2.26, 16.38], [0.0, 1.13, 16.38], [0.0, 0.0, 17.99], [1.6, 3.4, 17.99], [1.6, 2.26, 19.59], [0.0, 1.13, 19.59], [0.0, 0.0, 21.19], [1.6, 3.4, 21.19], [1.6, 2.27, 22.79], [3.2, 1.13, 22.79], [3.2, 4.53, 24.39], [1.6, 3.4, 24.39], [1.6, 2.26, 25.99], [3.2, 1.14, 25.98], [3.2, 4.52, 27.58], [1.6, 3.39, 27.6], [1.6, 3.92, 47.12], [0.0, -0.02, 46.18], [1.6, 1.04, 45.3], [3.2, 3.25, 44.64], [1.6, 2.29, 43.77], [3.2, 1.38, 42.87], [1.6, 3.64, 42.31], [3.2, 0.02, 41.41], [1.6, 0.89, 40.46], [3.2, 3.16, 39.99], [1.6, 2.29, 39.04], [3.2, 1.42, 38.1], [1.6, 3.68, 37.62], [3.2, 0.02, 36.68], [1.6, 0.89, 35.73], [3.2, 3.16, 35.26], [1.6, 2.29, 34.32], [3.2, 1.42, 33.37], [1.6, 3.7, 32.92], [-0.0, 0.02, 31.96], [1.6, 0.86, 30.99], [3.2, 3.02, 30.67], [1.6, 2.3, 29.62], [-0.0, 0.8, 28.8]], "largest_force_eV_per_A": 0.048}, "run_times": ["structure search with the learned potential PET-MAD and D3 (52 atoms): 153 s on 16 vCPUs (AMD EPYC).", "r²SCAN+rVV10 potentials and edges of a bulk crystal in our DFT code, 2 runs (2 to 6 atoms): 5 to 6 s each on 16 vCPUs (AMD EPYC, Intel Xeon).", "HSE06 band edges of a bulk crystal in our DFT code, 2 runs (2 to 6 atoms): 7 s each on 16 vCPUs (AMD EPYC, Intel Xeon).", "r²SCAN+rVV10 relaxation of a slab in our DFT code, 3 runs (24 to 52 atoms): 18 to 133 s each on 16 vCPUs (AMD EPYC, Intel Xeon).", "r²SCAN+rVV10 single point of a slab in our DFT code, 3 runs (24 to 52 atoms): 17 to 62 s each on 16 vCPUs (AMD EPYC, Intel Xeon)."]}